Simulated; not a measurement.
{"subject": "Diffusion of Sn in place of Si, with one Si vacancy, along the (131) twin boundary of TiSi2 (C54)", "series": ["Vacancies, alone or with a guest, diffusing along the (131) twin boundary of TiSi2 (C54), in which the moving element changes", "Diffusion of Sn in place of Si, with one Si vacancy, along grain boundaries of TiSi2 (C54), in which the boundary changes"], "method": "Plane-wave PAW r²SCAN, at a cutoff of 360 eV, with no spin–orbit coupling, zero-point energy, tunnelling or entropy. The periodic cell has 144 sites and one defect, 8.3 Å from its images. Its size is fixed, as are the atoms at its second boundary, 13.7 Å away. The perfect crystal's cell has 96 sites, and meshes that are about as dense. A learned potential proposed the defect's forms and the hops between them, some of several atoms at once, within about 4.5 Å of the boundary. An optimiser of ours then relaxed on r²SCAN's forces the forms that might be lowest, and the forms and saddles of the lowest routes, aiming at 0.03 eV/Å, on 5 k-points and with a Gaussian smearing of 0.25 eV. Those runs had no spin. It passed by those of the host's hops that the potential, corrected by the case's DFT results, put about 0.3 eV or more under their route's top. Hops in which atoms pass from site to site in a ring round the cell, or that take an antisite about half its width from the rest of the defect, were left out. Each relaxed hop was traced from end to end, in steps that move no atom by more than about 1 Å, so a short one may have no points but its ends and its top. No frequencies were calculated. Each energy is a single point on 27 k-points, with a search for lower electronic states, extrapolated from a smearing of 0.15 eV. There the program solves a few k-points and interpolates to the rest, and the search's trials take a coarser mesh. The other methods are such single points on r²SCAN's deciding structures, on 27 k-points, scaled to their own volume of TiSi2: PBEsol (330 eV, lengths × 0.996) and RPBE (330 eV, lengths × 1.0114). Lengths, charges and moments are r²SCAN's. A route is a chain of hops that carries Sn on without end, at least partly along the named direction, and its migration barrier is its highest point over that defect's lowest form. A guest and its vacancy or extra atom travel together, within about half the cell's width, so routes on which they part are left out. Of the host's atoms only Si was sent from site to site, so forms and routes with antisites weren't sought, though any that turned up count. They could raise or lower the barrier. Each migration barrier counts from the lowest state in its own cell, so where the boundary binds the mover it can have a higher one than the crystal and still carry more.", "known_errors": "In random cases without a gap, a second search, twice as hard and on another potential, changed the easiest direction's value by 0.03 eV on average (2% of the mean value), and by over 0.1 eV in 4 of 32, and the other direction's by 0.02 eV on average (1% of the mean value), and by over 0.1 eV in 3 of 32. In tests, mostly of metals' grain boundaries, a new search in a cell of about twice the area changed the easiest direction's value by 0.15 eV on average (8% of the mean value), and by over 0.1 eV in 7 of 12, and the other direction's by 0.13 eV on average (6% of the mean value), and by over 0.1 eV in 3 of 11. One ordered boundary or interface at 0 K isn't a real one, which is more disordered and has many routes. ", "lab_check": "Too few measurements could be compared to pass or fail our migration barriers in conducting compounds. The mean error of r²SCAN was 1.56 eV for 3 loosely measured activation energies of guests in films of TiN (205% of their size, with all of ours too high). Such measurements disagree widely, and a film may have open gaps between its grains.", "clean_boundary": {"method": "r²SCAN", "crystal": "C54", "disorientation_deg": 66.71, "energy_J_m2": 0.543, "excess_volume_A": -0.03, "work_of_separation_J_m2": 3.09, "roomiest_hole_radius_A": 1.89, "roomiest_hole_radius_in_the_bulk_A": 1.74, "repeat_in_coincidence_cells": 1, "found_by": "A search of 1,175 trials on interatomic potentials, ranked by the learned PET-MAD, varied the grains' slide, the boundary's number of atoms and its repeat, at the crystal's composition. r²SCAN relaxed the lowest candidates, and this is the lowest of those that ended soundly, or the simplest that ties with it."}, "in_the_perfect_crystal": [{"defect": "Sn in place of Si, with one Si vacancy", "searched": {"PET-MAD": {"starts": 48, "forms": 21, "paths": 64}, "r²SCAN": {"forms": 6, "paths": 6, "further_tops_looked_at": 2}}, "forms": [{"form": "A", "Sn": {"neighbours_A": {"Ti": [2.62, 2.73, 2.74, 2.87, 2.89], "Si": [2.74, 2.76, 2.77, 2.95, 3.03, 3.03, 3.27, 3.36]}, "next_atom_beyond_those_A": 4.04, "Voronoi_volume_A3": 17.3, "from_the_nearest_Si_site_A": 0.22, "Bader_charge_e": -0.29}, "emptiest_Si_site_before_it_was_emptied": {"neighbours_A": {"Si": [2.52, 2.52, 2.67, 2.79, 2.79, 3.19, 3.19, 3.19, 3.19], "Ti": [2.55, 2.55, 2.74, 2.74, 2.78]}, "next_atom_beyond_those_A": 4.18, "Voronoi_volume_A3": 13.9}, "nearest_atom_to_that_site_now_A": 2.3, "Sn_to_that_A": 2.3, "over_the_lowest_form_eV": {"r²SCAN": 0.0}}, {"form": "B", "Sn": {"neighbours_A": {"Si": [2.61, 2.61, 2.98, 2.98, 3.05, 3.05, 3.37, 3.37], "Ti": [2.71, 2.71, 2.72, 2.72, 3.1]}, "next_atom_beyond_those_A": 3.9, "Voronoi_volume_A3": 17.1, "from_the_nearest_Si_site_A": 0.31, "Bader_charge_e": -0.3}, "emptiest_Si_site_before_it_was_emptied": {"neighbours_A": {"Si": [2.52, 2.52, 2.67, 2.79, 2.79, 3.19, 3.19, 3.19, 3.19], "Ti": [2.55, 2.55, 2.74, 2.74, 2.78]}, "next_atom_beyond_those_A": 4.18, "Voronoi_volume_A3": 13.9}, "nearest_atom_to_that_site_now_A": 2.36, "Sn_to_that_A": 2.36, "over_the_lowest_form_eV": {"r²SCAN": 0.05}}, {"form": "C", "Sn": {"neighbours_A": {"Ti": [2.61, 2.67, 2.77, 2.78, 2.94], "Si": [2.61, 2.74, 2.87, 2.92, 3.06, 3.21, 3.24, 3.3]}, "next_atom_beyond_those_A": 4.05, "Voronoi_volume_A3": 16.7, "from_the_nearest_Si_site_A": 0.2, "Bader_charge_e": -0.42}, "emptiest_Si_site_before_it_was_emptied": {"neighbours_A": {"Si": [2.52, 2.52, 2.67, 2.79, 2.79, 3.19, 3.19, 3.19, 3.19], "Ti": [2.55, 2.55, 2.74, 2.74, 2.78]}, "next_atom_beyond_those_A": 4.18, "Voronoi_volume_A3": 13.9}, "nearest_atom_to_that_site_now_A": 2.54, "Sn_to_that_A": 2.59, "over_the_lowest_form_eV": {"r²SCAN": 0.19}}, {"form": "D", "Sn": {"neighbours_A": {"Ti": [2.65, 2.65, 2.79, 2.8, 2.86], "Si": [2.66, 2.66, 2.83, 2.85, 2.86, 3.17, 3.18, 3.18, 3.22]}, "next_atom_beyond_those_A": 4.19, "Voronoi_volume_A3": 15.3, "from_the_nearest_Si_site_A": 0.01, "Bader_charge_e": -0.28}, "emptiest_Si_site_before_it_was_emptied": {"neighbours_A": {"Si": [2.52, 2.52, 2.67, 2.79, 2.79, 3.19, 3.19, 3.19, 3.19], "Ti": [2.55, 2.55, 2.74, 2.74, 2.78]}, "next_atom_beyond_those_A": 4.18, "Voronoi_volume_A3": 13.9}, "nearest_atom_to_that_site_now_A": 2.52, "Sn_to_that_A": 4.75, "over_the_lowest_form_eV": {"r²SCAN": 0.34}}, {"form": "E", "Sn": {"neighbours_A": {"Ti": [2.64, 2.64, 2.82, 2.82, 2.84], "Si": [2.67, 2.67, 2.8, 2.85, 2.85, 3.18, 3.18, 3.2, 3.2]}, "next_atom_beyond_those_A": 4.21, "Voronoi_volume_A3": 15.3, "from_the_nearest_Si_site_A": 0.01, "Bader_charge_e": -0.29}, "emptiest_Si_site_before_it_was_emptied": {"neighbours_A": {"Si": [2.52, 2.52, 2.67, 2.79, 2.79, 3.19, 3.19, 3.19, 3.19], "Ti": [2.55, 2.55, 2.74, 2.74, 2.78]}, "next_atom_beyond_those_A": 4.18, "Voronoi_volume_A3": 13.9}, "nearest_atom_to_that_site_now_A": 2.52, "Sn_to_that_A": 5.48, "over_the_lowest_form_eV": {"r²SCAN": 0.35}}], "main_hops": [{"hop": 1, "between_forms": ["C", "C"], "atoms_that_move_A": [["Sn", 2.39]], "Sn_at_the_top": {"neighbours_A": {"Si": [2.53, 2.53], "Ti": [2.58, 2.62, 2.62, 3.02, 3.02]}, "next_atom_beyond_those_A": 3.59, "Voronoi_volume_A3": 18.7, "Bader_charge_e": -0.54}, "top_over_its_two_ends_eV": {"r²SCAN": [0.56, 0.56]}, "top_over_the_lowest_form_eV": {"r²SCAN": 0.75}}, {"hop": 2, "between_forms": ["one that isn't listed", "E"], "atoms_that_move_A": [["Si", 2.63]], "Si_at_the_top": {"neighbours_A": {"Ti": [2.43, 2.43], "Si": [2.56, 2.56, 2.57, 2.57]}, "next_atom_beyond_those_A": 3.15, "Voronoi_volume_A3": 16.6, "Bader_charge_e": -0.59}, "top_over_the_lowest_form_eV": {"r²SCAN": 0.75}}, {"hop": 3, "between_forms": ["E", "D"], "atoms_that_move_A": [["Si", 2.66]], "Si_at_the_top": {"neighbours_A": {"Si": [2.3, 2.35], "Ti": [2.47, 2.51, 2.52, 2.81, 2.99]}, "next_atom_beyond_those_A": 3.49, "Voronoi_volume_A3": 16.7, "Bader_charge_e": -0.74}, "top_over_its_two_ends_eV": {"r²SCAN": [0.45, 0.46]}, "top_over_the_lowest_form_eV": {"r²SCAN": 0.79}}], "lowest_route_in_any_direction": {"hops_in_a_repeat": 10, "repeat_A": 4.75, "highest_hop": 3, "migration_barrier_eV": {"r²SCAN": 0.79, "PBEsol": 0.93, "RPBE": 0.83}}}], "at_the_boundary": [{"defect": "Sn in place of Si, with one Si vacancy", "searched": {"PET-MAD": {"starts": 292, "forms": 269, "paths": 554}, "r²SCAN": {"forms": 77, "paths": 30, "further_tops_looked_at": 26}}, "forms": [{"form": "A", "Sn": {"height_A": 0.8, "neighbours_A": {"Si": [2.62, 2.79, 2.86, 2.98, 3.0, 3.06, 3.29], "Ti": [2.65, 2.66, 2.77, 2.98]}, "next_atom_beyond_those_A": 3.33, "Voronoi_volume_A3": 18.0, "from_the_nearest_Si_site_A": 0.29, "Bader_charge_e": -0.22}, "emptiest_Si_site_before_it_was_emptied": {"height_A": 0.45, "neighbours_A": {"Si": [2.45, 2.54, 2.56, 2.61, 2.94, 2.98], "Ti": [2.57, 2.67, 2.69, 2.73]}, "next_atom_beyond_those_A": 3.15, "Voronoi_volume_A3": 14.1}, "nearest_atom_to_that_site_now_A": 2.17, "Sn_to_that_A": 2.17, "over_the_lowest_form_eV": {"r²SCAN": 0.0}}, {"form": "B", "Sn": {"height_A": 0.73, "neighbours_A": {"Si": [2.57, 2.8, 2.92, 2.94, 3.07, 3.13, 3.16], "Ti": [2.65, 2.81, 2.82, 3.0, 3.05]}, "next_atom_beyond_those_A": 3.49, "Voronoi_volume_A3": 18.1, "from_the_nearest_Si_site_A": 0.37, "Bader_charge_e": -0.19}, "emptiest_Si_site_before_it_was_emptied": {"height_A": 0.45, "neighbours_A": {"Si": [2.45, 2.54, 2.56, 2.61, 2.94, 2.98], "Ti": [2.57, 2.67, 2.69, 2.73]}, "next_atom_beyond_those_A": 3.15, "Voronoi_volume_A3": 14.1}, "nearest_atom_to_that_site_now_A": 2.2, "Sn_to_that_A": 2.2, "over_the_lowest_form_eV": {"r²SCAN": 0.01}}, {"form": "C", "Sn": {"height_A": 1.66, "neighbours_A": {"Si": [2.56, 2.61, 2.86, 2.95, 3.11], "Ti": [2.68, 2.68, 2.74, 2.74, 3.0]}, "next_atom_beyond_those_A": 3.31, "Voronoi_volume_A3": 17.2, "from_the_nearest_Si_site_A": 0.11, "Bader_charge_e": -0.33}, "emptiest_Si_site_before_it_was_emptied": {"height_A": 0.45, "neighbours_A": {"Si": [2.45, 2.54, 2.56, 2.61, 2.94, 2.98], "Ti": [2.57, 2.67, 2.69, 2.73]}, "next_atom_beyond_those_A": 3.15, "Voronoi_volume_A3": 14.1}, "nearest_atom_to_that_site_now_A": 2.31, "Sn_to_that_A": 2.46, "over_the_lowest_form_eV": {"r²SCAN": 0.43}}, {"form": "D", "Sn": {"height_A": 1.04, "neighbours_A": {"Si": [2.6, 2.76, 2.79, 2.92, 3.09, 3.14, 3.26], "Ti": [2.64, 2.64, 2.67, 2.71, 2.82]}, "next_atom_beyond_those_A": 3.44, "Voronoi_volume_A3": 15.9, "from_the_nearest_Si_site_A": 0.14, "Bader_charge_e": -0.46}, "emptiest_Si_site_before_it_was_emptied": {"height_A": 0.45, "neighbours_A": {"Si": [2.45, 2.54, 2.56, 2.61, 2.94, 2.98], "Ti": [2.57, 2.67, 2.69, 2.73]}, "next_atom_beyond_those_A": 3.15, "Voronoi_volume_A3": 14.1}, "nearest_atom_to_that_site_now_A": 2.31, "Sn_to_that_A": 3.03, "over_the_lowest_form_eV": {"r²SCAN": 0.77}}, {"form": "E", "Sn": {"height_A": 1.74, "neighbours_A": {"Ti": [2.64, 2.7, 2.77, 2.85, 2.96], "Si": [2.67, 2.71, 2.77, 3.02, 3.05, 3.09]}, "next_atom_beyond_those_A": 3.46, "Voronoi_volume_A3": 17.4, "from_the_nearest_Si_site_A": 0.3, "Bader_charge_e": -0.26}, "emptiest_Si_site_before_it_was_emptied": {"height_A": 1.42, "neighbours_A": {"Si": [2.44, 2.5, 2.53, 2.58], "Ti": [2.62, 2.63, 2.64, 2.68]}, "next_atom_beyond_those_A": 2.96, "Voronoi_volume_A3": 13.8}, "nearest_atom_to_that_site_now_A": 2.21, "Sn_to_that_A": 2.21, "over_the_lowest_form_eV": {"r²SCAN": 0.85}}, {"form": "F", "Sn": {"height_A": 1.03, "neighbours_A": {"Si": [2.58, 2.82, 2.88, 2.91, 2.99, 3.27, 3.32, 3.33], "Ti": [2.62, 2.67, 2.69, 2.69, 3.0]}, "next_atom_beyond_those_A": 3.92, "Voronoi_volume_A3": 16.7, "from_the_nearest_Si_site_A": 0.38, "Bader_charge_e": -0.45}, "emptiest_Si_site_before_it_was_emptied": {"height_A": 0.92, "neighbours_A": {"Si": [2.45, 2.53, 2.54, 2.76, 2.92], "Ti": [2.51, 2.55, 2.65, 2.81]}, "next_atom_beyond_those_A": 3.17, "Voronoi_volume_A3": 14.2}, "nearest_atom_to_that_site_now_A": 2.35, "Sn_to_that_A": 2.55, "over_the_lowest_form_eV": {"r²SCAN": 0.96}}, {"form": "G", "Sn": {"height_A": 1.38, "neighbours_A": {"Si": [2.67, 2.73, 2.74, 2.82, 2.94, 3.06, 3.27, 3.34, 3.34], "Ti": [2.73, 2.75, 2.84, 2.85]}, "next_atom_beyond_those_A": 3.95, "Voronoi_volume_A3": 17.6, "from_the_nearest_Si_site_A": 0.15, "Bader_charge_e": -0.12}, "emptiest_Si_site_before_it_was_emptied": {"height_A": 1.75, "neighbours_A": {"Si": [2.44, 2.5, 2.56, 2.76, 2.84], "Ti": [2.55, 2.57, 2.66, 2.7, 2.9]}, "next_atom_beyond_those_A": 3.24, "Voronoi_volume_A3": 13.8}, "nearest_atom_to_that_site_now_A": 2.29, "Sn_to_that_A": 2.4, "over_the_lowest_form_eV": {"r²SCAN": 1.09}}, {"form": "H", "Sn": {"height_A": 1.78, "neighbours_A": {"Si": [2.61, 2.63, 2.71, 2.85, 2.88, 3.19, 3.23, 3.26], "Ti": [2.65, 2.65, 2.77, 2.77, 2.91]}, "next_atom_beyond_those_A": 3.47, "Voronoi_volume_A3": 15.2, "from_the_nearest_Si_site_A": 0.05, "Bader_charge_e": -0.27}, "emptiest_Si_site_before_it_was_emptied": {"height_A": 0.92, "neighbours_A": {"Si": [2.45, 2.53, 2.54, 2.76, 2.92], "Ti": [2.51, 2.55, 2.65, 2.81]}, "next_atom_beyond_those_A": 3.17, "Voronoi_volume_A3": 14.2}, "nearest_atom_to_that_site_now_A": 2.31, "Sn_to_that_A": 3.88, "over_the_lowest_form_eV": {"r²SCAN": 1.14}}, {"form": "I", "Sn": {"height_A": 0.86, "neighbours_A": {"Si": [2.6, 2.61, 2.65, 2.93, 3.18, 3.23, 3.27, 3.32], "Ti": [2.63, 2.66, 2.83, 2.85, 3.23]}, "next_atom_beyond_those_A": 3.68, "Voronoi_volume_A3": 16.9, "from_the_nearest_Si_site_A": 0.19, "Bader_charge_e": -0.26}, "emptiest_Si_site_before_it_was_emptied": {"height_A": 1.12, "neighbours_A": {"Si": [2.46, 2.51, 2.55, 2.92, 3.08], "Ti": [2.56, 2.56, 2.6, 2.63, 2.71]}, "next_atom_beyond_those_A": 3.15, "Voronoi_volume_A3": 13.8}, "nearest_atom_to_that_site_now_A": 2.31, "Sn_to_that_A": 2.76, "over_the_lowest_form_eV": {"r²SCAN": 1.24}}, {"form": "J", "Sn": {"height_A": 1.07, "neighbours_A": {"Si": [2.61, 2.76, 2.79, 2.89, 3.04, 3.05, 3.12, 3.24], "Ti": [2.64, 2.65, 2.66, 2.73, 2.8]}, "next_atom_beyond_those_A": 3.98, "Voronoi_volume_A3": 15.2, "from_the_nearest_Si_site_A": 0.1, "Bader_charge_e": -0.46}, "emptiest_Si_site_before_it_was_emptied": {"height_A": 1.75, "neighbours_A": {"Si": [2.44, 2.5, 2.56, 2.76, 2.84], "Ti": [2.55, 2.57, 2.66, 2.7, 2.9]}, "next_atom_beyond_those_A": 3.24, "Voronoi_volume_A3": 13.8}, "nearest_atom_to_that_site_now_A": 2.33, "Sn_to_that_A": 3.45, "over_the_lowest_form_eV": {"r²SCAN": 1.8}}], "main_hops": [{"hop": 1, "between_forms": ["G", "E"], "atoms_that_move_A": [["Sn", 2.11]], "Sn_at_the_top": {"height_A": 1.55, "neighbours_A": {"Ti": [2.59, 2.62], "Si": [2.73, 2.74, 2.85, 2.86, 2.89]}, "next_atom_beyond_those_A": 3.26, "Voronoi_volume_A3": 19.0, "Bader_charge_e": -0.1}, "top_over_its_two_ends_eV": {"r²SCAN": [0.29, 0.53]}, "top_over_the_lowest_form_eV": {"r²SCAN": 1.38}}, {"hop": 2, "between_forms": ["one that isn't listed", "one that isn't listed"], "atoms_that_move_A": [["Si", 3.04]], "Si_at_the_top": {"height_A": 0.63, "neighbours_A": {"Si": [2.33, 2.92], "Ti": [2.36, 2.68, 2.89], "Sn": [2.54]}, "next_atom_beyond_those_A": 3.08, "Voronoi_volume_A3": 17.9, "Bader_charge_e": -0.54}, "top_over_the_lowest_form_eV": {"r²SCAN": 1.54}}, {"hop": 3, "between_forms": ["one that isn't listed", "G"], "atoms_that_move_A": [["Si", 2.71]], "Si_at_the_top": {"height_A": 0.49, "neighbours_A": {"Si": [2.42, 2.84, 2.96, 2.97, 3.0], "Ti": [2.48, 2.52], "Sn": [2.76]}, "next_atom_beyond_those_A": 3.06, "Voronoi_volume_A3": 17.6, "Bader_charge_e": -0.43}, "top_over_the_lowest_form_eV": {"r²SCAN": 1.6}}, {"hop": 4, "between_forms": ["H", "C"], "atoms_that_move_A": [["Si", 2.64]], "Si_at_the_top": {"height_A": 0.57, "neighbours_A": {"Ti": [2.46, 2.66, 2.97], "Si": [2.52, 2.62, 2.64, 2.93], "Sn": [2.94]}, "next_atom_beyond_those_A": 3.29, "Voronoi_volume_A3": 17.5, "Bader_charge_e": -0.43}, "top_over_its_two_ends_eV": {"r²SCAN": [0.48, 1.2]}, "top_over_the_lowest_form_eV": {"r²SCAN": 1.62}}, {"hop": 5, "between_forms": ["F", "I"], "atoms_that_move_A": [["Sn", 2.39]], "Sn_at_the_top": {"height_A": 0.98, "neighbours_A": {"Si": [2.47, 2.65, 2.66], "Ti": [2.58, 2.65, 2.82]}, "next_atom_beyond_those_A": 3.21, "Voronoi_volume_A3": 18.2, "Bader_charge_e": -0.22}, "top_over_its_two_ends_eV": {"r²SCAN": [0.78, 0.5]}, "top_over_the_lowest_form_eV": {"r²SCAN": 1.74}}, {"hop": 6, "between_forms": ["one that isn't listed", "one that isn't listed"], "atoms_that_move_A": [["Si", 2.77]], "Si_at_the_top": {"height_A": 0.43, "neighbours_A": {"Si": [2.28, 2.34, 2.5], "Ti": [2.52, 2.52, 2.67]}, "next_atom_beyond_those_A": 3.22, "Voronoi_volume_A3": 16.4, "Bader_charge_e": -0.65}, "top_over_the_lowest_form_eV": {"r²SCAN": 1.93}}, {"hop": 7, "between_forms": ["one that isn't listed", "one that isn't listed"], "atoms_that_move_A": [["Si", 3.28]], "Si_at_the_top": {"height_A": 0.46, "neighbours_A": {"Si": [2.27, 2.29, 2.35], "Ti": [2.56, 2.62, 2.7]}, "next_atom_beyond_those_A": 3.18, "Voronoi_volume_A3": 16.9, "Bader_charge_e": -0.73}, "top_over_the_lowest_form_eV": {"r²SCAN": 1.96}}, {"hop": 8, "between_forms": ["one that isn't listed", "J"], "atoms_that_move_A": [["Si", 2.53]], "Si_at_the_top": {"height_A": 2.03, "neighbours_A": {"Si": [2.33, 2.4], "Ti": [2.48, 2.51, 2.55, 2.76]}, "next_atom_beyond_those_A": 3.1, "Voronoi_volume_A3": 16.4, "Bader_charge_e": -0.72}, "top_over_the_lowest_form_eV": {"r²SCAN": 2.03}}, {"hop": 9, "between_forms": ["J", "D"], "atoms_that_move_A": [["Si", 2.64]], "Si_at_the_top": {"height_A": 0.28, "neighbours_A": {"Si": [2.51, 2.6, 2.74, 2.81, 3.09], "Ti": [2.51, 2.52, 2.91], "Sn": [3.05]}, "next_atom_beyond_those_A": 3.31, "Voronoi_volume_A3": 17.2, "Bader_charge_e": -0.44}, "top_over_its_two_ends_eV": {"r²SCAN": [0.27, 1.29]}, "top_over_the_lowest_form_eV": {"r²SCAN": 2.07}}], "lowest_route_along_[10-1]": {"hops_in_a_repeat": 10, "repeat_A": {"[10-1]": 4.88, "normal to [10-1]": 0.0}, "highest_hop": 4, "migration_barrier_eV": {"r²SCAN": 1.62, "PBEsol": 1.55, "RPBE": 1.46}}, "lowest_route_along_the_normal_to_[10-1]": {"hops_in_a_repeat": 28, "repeat_A": {"[10-1]": 3.51, "normal to [10-1]": 7.48}, "highest_hop": 9, "migration_barrier_eV": {"r²SCAN": 2.07, "PBEsol": 2.03, "RPBE": 1.89}}}], "result": {"in the perfect crystal": {"migration_barrier_eV": {"r²SCAN": 0.79, "PBEsol": 0.93, "RPBE": 0.83}}, "along [10-1]": {"migration_barrier_eV": {"r²SCAN": 1.62, "PBEsol": 1.55, "RPBE": 1.46}}, "along the normal to [10-1]": {"migration_barrier_eV": {"r²SCAN": 2.07, "PBEsol": 2.03, "RPBE": 1.89}}, "segregation_energy_eV_negative_if_bound": {"r²SCAN": -1.46, "PBEsol": -1.5, "RPBE": -1.32}, "easiest_top_over_the_lowest_state_in_the_perfect_crystal_eV": {"r²SCAN": 0.16, "PBEsol": 0.05, "RPBE": 0.14}, "easiest_direction_less_the_perfect_crystal_eV": {"r²SCAN": 0.83, "PBEsol": 0.62, "RPBE": 0.63}, "agreement": "The methods agree on the sign. In r²SCAN, PBEsol and RPBE the migration barrier is higher along the boundary. They span 0.21 eV, or 25% of the largest.", "with_the_segregation_energy_counted": {"about": "That difference plus the segregation energy is the change in the activation energy of the flux that this defect carries, while it's dilute and in equilibrium with the perfect crystal. A strongly bound one soon fills its sites, and then gains less. Another defect may carry more.", "easiest_direction_less_the_perfect_crystal_eV": {"r²SCAN": -0.63, "PBEsol": -0.88, "RPBE": -0.69}, "agreement": "The methods agree on the sign. In r²SCAN, PBEsol and RPBE that flux has a lower activation energy along the boundary. They span 0.25 eV, or 28% of the largest."}, "log10_rates": {"about": "The common logarithm of (kT/h) exp(−E/kT), per second, with that migration barrier as E. The prefactor is assumed, and entropies and correlation are left out, so it may be off by a few powers of ten. It's for a defect that is already there.", "at_100_C": {"easiest direction": {"r²SCAN": -9.0, "PBEsol": -8.0, "RPBE": -6.8, "spread": 2.2}, "perfect crystal": {"r²SCAN": 2.2, "PBEsol": 0.3, "RPBE": 1.7, "spread": 1.9}}, "at_400_C": {"easiest direction": {"r²SCAN": 1.0, "PBEsol": 1.5, "RPBE": 2.2, "spread": 1.2}, "perfect crystal": {"r²SCAN": 7.2, "PBEsol": 6.2, "RPBE": 6.9, "spread": 1.0}}}}, "structures": {"of": "Sn in place of Si, with one Si vacancy, at the boundary, relaxed in r²SCAN", "cell_A": [[6.2638, 7.4844, 0.0], [-3.5063, 7.4844, 0.0], [0.0, 0.0, 27.4326]], "boundary_at_z_A": 13.72, "symbols": "Ti Ti Ti Ti Ti Ti Ti Ti Si Si Si Si Si Si Si Si Si Si Si Si Si Si Si Si Ti Ti Ti Ti Ti Ti Ti Ti Ti Ti Ti Ti Ti Ti Ti Ti Ti Ti Ti Ti Ti Ti Ti Ti Ti Ti Ti Ti Ti Ti Ti Ti Ti Ti Ti Ti Ti Ti Ti Ti Si Si Si Si Si Si Si Si Si Si Si Si Si Si Si Si Si Si Si Si Si Si Si Si Si Si Si Si Si Si Si Si Si Si Si Si Si Si Si Si Si Si Si Si Si Si Si Si Si Si Si Si Si Si Si Si Si Si Si Si Si Si Si Si Si Si Si Si Si Si Si Si Si Si Si Si Si Si Sn", "lowest_form_A": [[1.4, 2.96, 0.41], [2.74, 5.87, 0.96], [4.99, 6.91, 25.63], [3.79, 4.06, 26.09], [2.78, 10.45, 0.41], [4.12, 13.36, 0.96], [6.37, 14.4, 25.63], [5.17, 11.55, 26.09], [5.22, 5.35, 0.4], [2.6, 0.58, 0.45], [0.2, 0.77, 0.92], [3.83, 3.39, 1.12], [1.33, 4.38, 25.55], [2.51, 1.89, 25.68], [2.54, 6.44, 25.9], [4.92, 1.69, 26.01], [6.6, 12.84, 0.4], [3.98, 8.06, 0.45], [1.58, 8.26, 0.92], [5.21, 10.88, 1.12], [2.71, 11.86, 25.55], [3.89, 9.37, 25.68], [3.92, 13.92, 25.9], [6.3, 9.17, 26.01], [5.13, 6.96, 2.62], [5.03, 2.36, 3.23], [2.59, 3.49, 4.98], [3.85, 6.36, 5.54], [0.05, -0.01, 7.26], [1.31, 2.86, 7.83], [3.75, 3.99, 9.52], [5.03, 6.85, 10.12], [1.24, 0.52, 11.94], [2.48, 3.4, 12.38], [4.86, 4.33, 14.05], [3.54, 1.64, 14.69], [1.16, 0.58, 16.36], [1.27, 5.2, 16.89], [3.69, 4.02, 18.69], [2.41, 1.14, 19.26], [6.22, 7.49, 20.99], [4.96, 4.61, 21.55], [2.51, 3.47, 23.25], [1.23, 0.61, 23.86], [6.51, 14.45, 2.62], [6.41, 9.84, 3.23], [3.97, 10.98, 4.99], [5.23, 13.84, 5.54], [1.42, 7.48, 7.26], [2.69, 10.34, 7.82], [5.14, 11.47, 9.53], [6.41, 14.32, 10.15], [2.59, 7.99, 11.92], [3.83, 10.87, 12.38], [6.24, 12.01, 14.15], [4.92, 9.27, 14.68], [2.51, 8.04, 16.38], [2.63, 12.61, 16.98], [5.05, 11.49, 18.72], [3.79, 8.63, 19.26], [7.6, 14.97, 20.98], [6.34, 12.1, 21.54], [3.88, 10.96, 23.25], [2.61, 8.1, 23.87], [2.58, 1.93, 2.66], [1.44, 4.49, 2.73], [3.88, 4.82, 3.23], [2.68, 7.35, 3.29], [1.41, 5.97, 4.96], [3.76, 1.01, 5.01], [1.32, 1.34, 5.51], [5.03, 3.87, 5.56], [3.75, 2.47, 7.21], [2.59, 5.0, 7.29], [5.03, 5.34, 7.79], [2.49, 0.39, 7.87], [2.58, 6.46, 9.52], [4.9, 1.49, 9.55], [2.45, 1.85, 10.07], [1.31, 4.38, 10.13], [4.93, 3.01, 11.79], [3.75, 5.51, 11.85], [3.68, 0.99, 12.19], [1.37, 5.76, 12.33], [1.08, 2.17, 14.17], [2.45, 4.15, 14.81], [3.73, 5.58, 16.34], [4.83, 3.0, 16.45], [2.4, 2.71, 16.95], [3.59, 0.18, 17.01], [4.85, 1.53, 18.7], [2.51, 6.49, 18.72], [4.96, 6.15, 19.23], [1.25, 3.63, 19.27], [2.51, 5.01, 20.93], [3.68, 2.47, 21.02], [1.24, 2.13, 21.51], [3.78, 7.09, 21.58], [3.67, 0.99, 23.24], [1.35, 5.96, 23.28], [3.81, 5.6, 23.77], [4.95, 3.08, 23.84], [3.96, 9.42, 2.66], [2.82, 11.97, 2.73], [5.26, 12.3, 3.23], [4.06, 14.84, 3.29], [2.79, 13.45, 4.96], [5.15, 8.49, 5.01], [2.7, 8.83, 5.5], [6.41, 11.36, 5.57], [5.13, 9.95, 7.21], [3.97, 12.48, 7.29], [6.41, 12.83, 7.8], [3.86, 7.87, 7.86], [3.97, 13.95, 9.53], [6.28, 8.99, 9.57], [3.83, 9.33, 10.07], [2.69, 11.83, 10.08], [6.3, 10.52, 11.9], [5.14, 13.05, 11.99], [5.05, 8.47, 12.2], [2.69, 13.18, 12.16], [2.47, 9.51, 14.16], [5.13, 14.4, 14.18], [7.5, 14.26, 14.54], [3.79, 11.6, 14.84], [5.06, 13.08, 16.36], [6.21, 10.53, 16.49], [3.77, 10.18, 16.96], [4.95, 7.67, 17.02], [6.24, 9.03, 18.69], [3.89, 13.97, 18.73], [6.33, 13.64, 19.22], [2.61, 11.1, 19.3], [3.89, 12.5, 20.94], [5.05, 9.96, 21.02], [2.61, 9.61, 21.52], [5.16, 14.58, 21.58], [5.04, 8.48, 23.25], [2.74, 13.44, 23.28], [5.19, 13.08, 23.77], [6.32, 10.57, 23.83], [5.8, 6.77, 14.52]], "top_of_the_easiest_route_A": [[1.4, 2.96, 0.41], [2.74, 5.87, 0.96], [4.99, 6.91, 25.63], [3.79, 4.06, 26.09], [2.78, 10.45, 0.41], [4.12, 13.36, 0.96], [6.37, 14.4, 25.63], [5.17, 11.55, 26.09], [5.22, 5.35, 0.4], [2.6, 0.58, 0.45], [0.2, 0.77, 0.92], [3.83, 3.39, 1.12], [1.33, 4.38, 25.55], [2.51, 1.89, 25.68], [2.54, 6.44, 25.9], [4.92, 1.69, 26.01], [6.6, 12.84, 0.4], [3.98, 8.06, 0.45], [1.58, 8.26, 0.92], [5.21, 10.88, 1.12], [2.71, 11.86, 25.55], [3.89, 9.37, 25.68], [3.92, 13.92, 25.9], [6.3, 9.17, 26.01], [5.14, 6.97, 2.62], [5.04, 2.38, 3.22], [2.61, 3.52, 4.97], [3.87, 6.39, 5.52], [0.07, 0.04, 7.25], [1.34, 2.91, 7.8], [3.78, 4.01, 9.47], [5.1, 6.94, 10.08], [1.28, 0.57, 11.84], [2.42, 3.33, 12.41], [4.89, 4.42, 14.18], [3.47, 1.61, 14.71], [1.11, 0.51, 16.37], [1.23, 5.12, 16.97], [3.65, 3.97, 18.72], [2.39, 1.1, 19.26], [6.2, 7.46, 21.0], [4.94, 4.58, 21.56], [2.5, 3.46, 23.25], [1.22, 0.6, 23.87], [6.52, 14.46, 2.62], [6.42, 9.86, 3.22], [3.99, 11.0, 4.98], [5.25, 13.87, 5.52], [1.45, 7.51, 7.24], [2.71, 10.39, 7.81], [5.16, 11.52, 9.51], [6.43, 14.37, 10.14], [2.63, 8.09, 11.86], [3.84, 10.88, 12.4], [6.2, 11.97, 14.13], [4.83, 9.03, 14.75], [2.5, 8.03, 16.5], [2.6, 12.59, 16.95], [5.05, 11.46, 18.73], [3.77, 8.59, 19.28], [7.58, 14.94, 21.0], [6.32, 12.07, 21.56], [3.88, 10.94, 23.25], [2.6, 8.08, 23.87], [2.58, 1.94, 2.66], [1.45, 4.5, 2.73], [3.89, 4.83, 3.22], [2.69, 7.37, 3.28], [1.43, 5.99, 4.95], [3.78, 1.03, 4.99], [1.34, 1.37, 5.49], [5.05, 3.9, 5.55], [3.78, 2.5, 7.19], [2.62, 5.04, 7.27], [5.06, 5.39, 7.78], [2.51, 0.42, 7.84], [2.62, 6.52, 9.46], [4.94, 1.54, 9.54], [2.5, 1.9, 10.04], [1.35, 4.42, 10.15], [4.93, 3.0, 11.82], [3.69, 0.97, 12.23], [1.23, 5.89, 12.43], [0.96, 2.06, 14.11], [2.73, 6.98, 14.29], [5.98, 6.69, 14.69], [2.4, 4.13, 14.85], [3.67, 5.6, 16.33], [4.8, 2.97, 16.5], [2.36, 2.66, 16.96], [3.57, 0.1, 16.98], [4.82, 1.5, 18.72], [2.49, 6.44, 18.76], [4.93, 6.11, 19.24], [1.22, 3.58, 19.31], [2.49, 4.98, 20.95], [3.66, 2.44, 21.03], [1.22, 2.1, 21.53], [3.76, 7.06, 21.59], [3.66, 0.98, 23.26], [1.35, 5.94, 23.29], [3.8, 5.59, 23.78], [4.94, 3.07, 23.84], [3.96, 9.43, 2.66], [2.83, 11.98, 2.73], [5.27, 12.32, 3.22], [4.07, 14.85, 3.28], [2.81, 13.48, 4.96], [5.16, 8.52, 5.0], [2.72, 8.86, 5.49], [6.43, 11.39, 5.55], [5.16, 10.0, 7.2], [4.0, 12.53, 7.28], [6.44, 12.87, 7.78], [3.89, 7.92, 7.84], [4.0, 13.99, 9.51], [6.33, 9.06, 9.53], [3.88, 9.39, 10.05], [2.71, 11.9, 10.14], [6.28, 10.57, 11.81], [5.15, 13.02, 11.89], [5.11, 8.5, 12.24], [2.85, 13.3, 12.43], [2.39, 9.48, 14.15], [4.99, 14.36, 14.16], [3.8, 11.5, 14.88], [5.07, 13.03, 16.35], [6.17, 10.46, 16.46], [3.75, 10.14, 17.01], [4.94, 7.6, 17.04], [6.21, 8.98, 18.7], [3.86, 13.93, 18.73], [6.31, 13.6, 19.24], [2.59, 11.07, 19.3], [3.87, 12.47, 20.94], [5.04, 9.93, 21.03], [2.6, 9.59, 21.53], [5.14, 14.55, 21.59], [5.04, 8.46, 23.25], [2.72, 13.43, 23.28], [5.18, 13.07, 23.78], [6.32, 10.55, 23.84], [3.78, 5.57, 11.94]]}, "run_times": ["search for forms and paths on the learned potential PET-MAD (143 atoms): 2,858 s on 16 vCPUs (AMD EPYC).", "r²SCAN relaxations of forms, paths and saddles in the DFT code, 21 runs (143 atoms): 9 to 153 s each on one H100.", "force constants on the learned potential PET-MAD, from which DFT's optimiser starts, 17 runs (143 atoms): 42 to 370 s each on 8 vCPUs (AMD EPYC, Intel Xeon).", "search for forms and paths on the learned potential PET-MAD, 17 runs (95 to 143 atoms): 3 to 378 s each on 8 vCPUs (AMD EPYC, Intel Xeon).", "r²SCAN single point, with a search for lower electronic states, in the DFT code, 19 runs (143 atoms): 28 to 43 s each on one H100.", "PBEsol stresses of the perfect crystal, for its lattice, in the DFT code (6 atoms): 76 s on 16 vCPUs (AMD EPYC).", "PBEsol single point, with a search for lower electronic states, in the DFT code, 6 runs (143 atoms): 17 to 22 s each on one H100.", "RPBE stresses of the perfect crystal, for its lattice, in the DFT code (6 atoms): 59 s on 16 vCPUs (AMD EPYC).", "RPBE single point, with a search for lower electronic states, in the DFT code, 6 runs (143 atoms): 19 to 28 s each on one H100.", "r²SCAN single point, with a search for lower electronic states, in the DFT code (144 atoms): 28 s on one H200.", "PBEsol single point, with a search for lower electronic states, in the DFT code (144 atoms): 19 s on one H200.", "RPBE single point, with a search for lower electronic states, in the DFT code (144 atoms): 22 s on one H200.", "r²SCAN relaxations of forms, paths and saddles in the DFT code, 9 runs (95 atoms): 54 to 433 s each on 8 vCPUs (AMD EPYC 9755).", "r²SCAN single point, with a search for lower electronic states, in the DFT code, 9 runs (95 to 96 atoms): 278 to 436 s each on 8 vCPUs (AMD EPYC, AMD EPYC 9755).", "PBEsol single point, with a search for lower electronic states, in the DFT code, 5 runs (95 to 96 atoms): 115 to 230 s each on 8 vCPUs (AMD EPYC, AMD EPYC 9755).", "RPBE single point, with a search for lower electronic states, in the DFT code, 5 runs (95 to 96 atoms): 99 to 225 s each on 8 vCPUs (AMD EPYC, AMD EPYC 9755)."]}